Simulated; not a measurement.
{"series": "Reactions with H2 in the gas: [3+2] addition, by its H–H, at a precursor's O", "what_changes": "the precursor, which may be a fragment of one or the product of its earlier exchanges, and may never have been made", "about": "These values are gathered from the members' own records, and the series may have further members that aren't given here. A pair of members is compared in the methods that have both. The methods disagree on it if two put it in opposite orders, each by more than any stated margin, and it's otherwise too close to tell if one is within that margin. Signs are counted likewise. A percentage is null where the mean size is within the margin. Agreement between methods doesn't show that they're right.", "quantities": [{"quantity": "the reaction's enthalpy at 298 K, in kJ/mol", "methods_and_checks": ["Single points in def2-TZVPD in PySCF, on ωB97X-D3(BJ) structures (or in a few cases ωB97X-V's) that the learned potential OrbMol-v2 proposed, with harmonic thermal terms. Each is one reaction of free molecules in the gas, which was listed by rule, and the pair may react faster in another way. Against measurements on small molecules, ωB97M-V missed three of our five marks. Its reaction enthalpies are off by 7 kJ/mol on average (8%) in 27 cases with no transition metal, which passed, and by 20 (24%) in 14 with one, which missed. Its 16 rates of abstraction are off threefold on average, which passed. Its 12 other rates are off twentyfold, and their changes between like cases by 106%, which missed. The worst are its only two of transition metals: Ti(NMe2)4 with NH3 is ten million times too slow, for no known reason, and Fe(CO)4 with H2, which changes spin, 20,000 times too fast. Its 20 activation energies are off by 7 kJ/mol (42%), which missed. In that order CCSD(T), which lacks that Ti case, is off by 6%, 16%, elevenfold, eightfold and 21%. Four more cases have no calculated rate. Nearly all the rates are of silanes and germanes, and none is of Mo, W, Ru, Rh or Ir, nor of an exchange between centres, a silylation, an addition to an oxo or a transfer of O."], "members": [{"member": "CrO2Cl2 + H2 → Cr(OH)2Cl2 (Cr(OH)2Cl2 as a triplet)", "note": "Its own record has doubts.", "ωB97M-V": -274.2, "PW6B95-D3(BJ)": -253.8, "PBE0-D3(BJ)": -257.5, "r²SCAN-D4": -160.7}, {"member": "MoO2(acac)2 + H2 → Mo(acac)2(OH)2 (acac is acetylacetonate, C5H7O2) (Mo(acac)2(OH)2 as a triplet)", "note": "Its own record has doubts.", "ωB97M-V": -63.5, "PW6B95-D3(BJ)": -37.1, "PBE0-D3(BJ)": -50.7, "r²SCAN-D4": -0.5}, {"member": "MoO2Br2 + H2 → Mo(OH)2Br2 (Mo(OH)2Br2 as a triplet)", "note": "Its own record has doubts.", "ωB97M-V": -16.2, "PW6B95-D3(BJ)": 8.1, "PBE0-D3(BJ)": -1.5, "r²SCAN-D4": 51.2}, {"member": "MoO2Cl2 + H2 → Mo(OH)2Cl2 (Mo(OH)2Cl2 as a triplet)", "note": "Its own record has doubts.", "ωB97M-V": -10.2, "PW6B95-D3(BJ)": 13.1, "PBE0-D3(BJ)": 3.8, "r²SCAN-D4": 56.9}, {"member": "MoO2F2 + H2 → Mo(OH)2F2 (Mo(OH)2F2 as a triplet)", "note": "Its own record has doubts.", "ωB97M-V": 26.3, "PW6B95-D3(BJ)": 47.0, "PBE0-D3(BJ)": 40.5, "r²SCAN-D4": 95.7}, {"member": "MoO2I2 + H2 → Mo(OH)2I2 (Mo(OH)2I2 as a triplet)", "note": "Its own record has doubts.", "ωB97M-V": -23.0, "PW6B95-D3(BJ)": 2.0, "PBE0-D3(BJ)": -8.0, "r²SCAN-D4": 43.6}, {"member": "OsO4 + H2 → OsO2(OH)2", "note": "Its own record has doubts.", "ωB97M-V": -168.4, "PW6B95-D3(BJ)": -131.3, "PBE0-D3(BJ)": -128.5, "r²SCAN-D4": -64.8}, {"member": "RuO4 + H2 → RuO2(OH)2", "note": "Its own record has doubts.", "ωB97M-V": -288.2, "PW6B95-D3(BJ)": -245.3, "PBE0-D3(BJ)": -239.4, "r²SCAN-D4": -157.4}, {"member": "WO2Cl2 + H2 → W(OH)2Cl2 (W(OH)2Cl2 as a triplet)", "note": "Its own record has doubts.", "ωB97M-V": 84.4, "PW6B95-D3(BJ)": 107.5, "PBE0-D3(BJ)": 93.6, "r²SCAN-D4": 136.0}], "agreement": {"margin": 4.0, "all methods": {"on_each_member's_sign": {"agree": 5, "disagree": 3, "too_close_to_tell": 1}, "on_each_pair's_order": {"agree": 35, "disagree": 1}}, "PW6B95-D3(BJ) against ωB97M-V": {"on_each_member's_sign": {"agree": 6, "disagree": 2, "too_close_to_tell": 1}, "on_each_pair's_order": {"agree": 35, "disagree": 1}, "mean_difference": 27.0, "mean_absolute_difference_as_percent_of_the_mean_size": 25.5, "mean_absolute_difference_in_changes_between_members_as_percent_of_their_mean_size": 5.4}, "PBE0-D3(BJ) against ωB97M-V": {"on_each_member's_sign": {"agree": 7, "disagree": 0, "too_close_to_tell": 2}, "on_each_pair's_order": {"agree": 35, "disagree": 1}, "mean_difference": 20.6, "mean_absolute_difference_as_percent_of_the_mean_size": 19.4, "mean_absolute_difference_in_changes_between_members_as_percent_of_their_mean_size": 8.9}, "r²SCAN-D4 against ωB97M-V": {"on_each_member's_sign": {"agree": 5, "disagree": 3, "too_close_to_tell": 1}, "on_each_pair's_order": {"agree": 35, "disagree": 0, "too_close_to_tell": 1}, "mean_difference": 81.4, "mean_absolute_difference_as_percent_of_the_mean_size": 76.8, "mean_absolute_difference_in_changes_between_members_as_percent_of_their_mean_size": 19.8}}}, {"quantity": "the enthalpy of the fastest path's highest saddle over the free reactants at 298 K, in kJ/mol", "methods_and_checks": ["Single points in def2-TZVPD in PySCF, on ωB97X-D3(BJ) structures (or in a few cases ωB97X-V's) that the learned potential OrbMol-v2 proposed, with harmonic thermal terms. Each is one reaction of free molecules in the gas, which was listed by rule, and the pair may react faster in another way. Against measurements on small molecules, ωB97M-V missed three of our five marks. Its reaction enthalpies are off by 7 kJ/mol on average (8%) in 27 cases with no transition metal, which passed, and by 20 (24%) in 14 with one, which missed. Its 16 rates of abstraction are off threefold on average, which passed. Its 12 other rates are off twentyfold, and their changes between like cases by 106%, which missed. The worst are its only two of transition metals: Ti(NMe2)4 with NH3 is ten million times too slow, for no known reason, and Fe(CO)4 with H2, which changes spin, 20,000 times too fast. Its 20 activation energies are off by 7 kJ/mol (42%), which missed. In that order CCSD(T), which lacks that Ti case, is off by 6%, 16%, elevenfold, eightfold and 21%. Four more cases have no calculated rate. Nearly all the rates are of silanes and germanes, and none is of Mo, W, Ru, Rh or Ir, nor of an exchange between centres, a silylation, an addition to an oxo or a transfer of O."], "members": [{"member": "OsO4 + H2 → OsO2(OH)2", "note": "Its own record has doubts.", "ωB97M-V": 100.1, "PW6B95-D3(BJ)": 99.5, "PBE0-D3(BJ)": 88.0, "r²SCAN-D4": 92.1}, {"member": "RuO4 + H2 → RuO2(OH)2", "note": "Its own record has doubts.", "ωB97M-V": 53.8, "PW6B95-D3(BJ)": 53.7, "PBE0-D3(BJ)": 44.6, "r²SCAN-D4": 49.6}], "agreement": {"margin": 4.0, "all methods": {"on_each_member's_sign": {"agree": 2, "disagree": 0}, "on_each_pair's_order": {"agree": 1, "disagree": 0}}, "PW6B95-D3(BJ) against ωB97M-V": {"on_each_member's_sign": {"agree": 2, "disagree": 0}, "on_each_pair's_order": {"agree": 1, "disagree": 0}, "mean_difference": -0.35, "mean_absolute_difference_as_percent_of_the_mean_size": 0.5, "mean_absolute_difference_in_changes_between_members_as_percent_of_their_mean_size": 1.1}, "PBE0-D3(BJ) against ωB97M-V": {"on_each_member's_sign": {"agree": 2, "disagree": 0}, "on_each_pair's_order": {"agree": 1, "disagree": 0}, "mean_difference": -10.6, "mean_absolute_difference_as_percent_of_the_mean_size": 13.8, "mean_absolute_difference_in_changes_between_members_as_percent_of_their_mean_size": 6.3}, "r²SCAN-D4 against ωB97M-V": {"on_each_member's_sign": {"agree": 2, "disagree": 0}, "on_each_pair's_order": {"agree": 1, "disagree": 0}, "mean_difference": -6.1, "mean_absolute_difference_as_percent_of_the_mean_size": 7.9, "mean_absolute_difference_in_changes_between_members_as_percent_of_their_mean_size": 8.2}}}]}